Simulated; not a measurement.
{"film": "amorphous In–Ga–Zn oxide (In:Ga:Zn = 4:2:3)", "defect": "an oxygen vacancy", "series": "Oxygen vacancies in amorphous In–Ga–Zn oxide (In:Ga:Zn = 4:2:3), from site to site", "method": "Plane-wave PAW DFT in our DFT code, at the one k-point (¼, ¼, ¼) and at the film's own fixed lattice. r²SCAN found the structures, with the middle of a smooth cutoff at 330 eV in the searches and then at 540 eV. HSE06, DD-PBE0 and HISS are single points at those structures, at 510 eV. DD-PBE0 has 1/ε∞ = 0.267 of exact exchange, by the film's calculated ε∞, and HISS is a double range-separated hybrid. An even number of electrons was relaxed without spin, and then tested for a lower magnetic state in r²SCAN, but in the hybrids only at saddles with a narrow gap. \"HSE06, relaxed\" is no single point, but has each structure converged again in HSE06. At each charge DFT relaxed starting structures about the site, and for a full shell that stayed there a learned potential proposed more. The lowest form at the site was taken, which needn't be the lowest in the cell. Where hops were searched, it then settled, step by step, into any lower minimum that it reaches with its electrons kept, either over less than 0.2 eV or, if that minimum is no hop away, by a way no higher than its lowest hop. Values are for the settled form unless they say otherwise. A vacancy lies at that O site of the perfect film which is left over when all O are matched to those by the least movement, so it can move while trapped electrons stay on some of the same metals. An ionised one often settles at another site, and its main level then includes that move. Annealing, which wasn't done, would let an ionised one find lower sites and the glass close up further about it, and so raise its levels. A hop moves an O or H by over 1.5 Å to another site, or changes what an H is bonded to. It keeps any trapped electrons at every minimum and saddle on its way, and in r²SCAN has a barrier back of at least 0.15 eV. Its barrier is r²SCAN's highest saddle over the start, with no zero-point energy or correction for images. Where it has several, those within 0.1 eV of that one were tested too, and some lower ones, as where its prefactor is large. Its rate adds the waiting time over any of them that lengthens the wait by a quarter or more in some method. An untested one may still be the slowest. A rate is along that one way, and counts no time in any minimum but the start. A hop's end may fall further. A single hop may be undone, so these aren't the activation energies of diffusion. Climbing-image nudged elastic bands (NEBs) ran towards the likeliest neighbouring minima. A saddle was sought at each hump, and any that converged was relaxed down both sides, until saddles, or NEBs with no hump, joined the two ends, or a few rounds had run. The lowest hops found are given, with each sort of end in turn. Rates are from harmonic transition-state theory with quantum modes and no thermal expansion, times Skodje and Truhlar's tunnelling factor for a parabolic barrier. A prefactor is one saddle's rate divided by exp(−barrier/kT), so it includes the zero-point energy, which the barrier leaves out. Every method's rate has r²SCAN's prefactor, in which any other mode within 15 cm⁻¹ of zero counts as 15. The modes are the whole cell's, at the lower cutoff. Structures and charges are r²SCAN's. In, Ga and Zn count as bonded to O within 2.65, 2.35 and 2.5 Å, and to H within 2.45, 2.2 and 2.25. A bond to O is broken or made if it passes that by 0.15 Å on both sides. Coordinates are in Å from the O, the vacant site, the H or the middle of two H.", "film's_making": "The film is modelled by 6 cubic, periodic and stoichiometric cells of 168 atoms, with no surface and no hydrogen of their own. A learned potential cooled each from a melt, at 10 K/ps from 1,900 to 700 K, at no pressure. 2 more of this film's cells were dropped for beginning to crystallise. r²SCAN relaxed the cells to zero pressure, though a cube keeps a shear stress of about 1 GPa, and aged them: it put a vacancy (neutral, and +2) or a proton at each O, or a hydride beside each metal atom, relaxed, undid that and relaxed again, and kept any form that was over 0.04 eV lower with no O–O or metal–metal bond. A wider search can still find lower ones. A sputtered or ALD film isn't made so, and its structure may differ.", "known_errors": "At 34 sites r²SCAN's search was repeated with twice the effort and another seed. Of their 50 lowest barriers, 37 stayed within 0.05 eV. The rest moved by a median of 24%, and three several-fold, mostly as the defect began in another form. At the full cutoff and with opposite finite differences, 12 hops' r²SCAN prefactors moved by 0.08 of a decade (root mean square; 20%), but the harmonic approximation itself wasn't tested. Converged again in cells eight times as large, in r²SCAN at the lower cutoff, 61 barriers moved by 0.10 eV (root mean square; 12% of their mean), and most where the defect rearranges the film widely. Nine more had saddles whose filled level lay over r²SCAN's conduction edge or within 0.3 eV of it, and at least four of those ionised. Even with their electrons kept at the defect, the nine fell by 25% on average (17% in HSE06 at those structures), and two by over 75%. At the same structures, 31 r²SCAN barriers differed in VASP by 0.05 eV (root mean square; 6%). Against the RPA at the same structures, 36 barriers of defects with H were on average 12% lower in r²SCAN, and 7 to 8% in HSE06 and DD-PBE0, while HISS's scattered by 12%. For 24 of bare vacancies, the root mean square difference was 5% in HSE06 and DD-PBE0, 10% in r²SCAN and 14% in HISS. ", "lab_check": "We found no measured barrier or rate that is known to be this defect's, so these values are unchecked. Models of films' anneals and transistors' drift that were built on like calculations have missed their tests against measurements.", "cell": {"atoms": "In32 Ga16 Zn24 O96", "side_Å": 13.03, "film's_density_g/cm³": 6.04}, "site": "cell 6, site 136 (InGaZn), an O that was chosen at random, apart from its cell's others", "charges": [{"charge": "+2", "start": {"vacant_O_site_in_the_perfect_film": {"its_metals_(and_how_many_O_each_has)": "Ga at 1.80 Å (4 O), Zn at 2.01 Å (4 O), In at 2.06 Å (5 O)", "Bader_charge_e": -1.3, "electron's_potential_energy_over_the_mean_at_O_eV": -0.19}}, "search": "10 relaxations at neighbouring places, 27 NEBs and 24 saddles", "hops": [{"hop": "the vacancy moves", "saddles_on_the_way": 3, "film's_change": {"furthest_move": "O by 1.90 Å", "move_over_0.5_Å": "2 O, 2 Zn, 2 Ga and 1 In", "bonds_broken": "2 In–O, 2 Ga–O and 2 Zn–O", "bonds_made": "2 In–O, 3 Ga–O and 6 Zn–O"}, "saddle": {"its_unstable_mode_moves_most": "O", "moving_O's_metals": "Zn at 1.93 Å (4 O), In at 1.97 Å (4 O)", "atoms_within_3.5_Å_of_the_moving_O_xyz": "O 0.00 0.00 0.00; Zn 0.33 -0.54 -1.82; In 0.96 1.44 0.93; O -0.77 -2.07 -1.30; Zn 0.16 -2.64 0.32; Ga -1.96 1.26 -1.79; In -2.56 -1.63 -0.18; O 2.14 -0.86 -2.26; O -0.78 0.56 -3.09; O -3.08 0.05 -1.10; O -1.51 -2.77 1.27; O -0.11 2.63 2.30", "imaginary_wavenumber_cm⁻¹": 148}, "end": {"metals_about_the_emptied_site": "In3Zn"}, "end_over_the_start_eV": {"r²SCAN": -0.51, "HSE06": -0.54, "DD-PBE0": -0.55, "HISS": -0.61, "HSE06, relaxed": -0.55}, "barrier_eV": {"r²SCAN": 0.71, "HSE06": 0.61, "DD-PBE0": 0.61, "HISS": 0.6, "HSE06, relaxed": 0.62}, "barrier's_range_across_methods": {"eV": 0.11, "percent_of_their_mean": 18}, "zero-point_change_eV": 0.01, "rates": {"100 °C": {"prefactor_THz": 8.2, "log10_of_the_rate_per_second": {"r²SCAN": 3.3, "HSE06": 4.6, "DD-PBE0": 4.6, "HISS": 4.8, "HSE06, relaxed": 4.6}, "range_in_decades": 1.5}, "250 °C": {"prefactor_THz": 9.2, "log10_of_the_rate_per_second": {"r²SCAN": 6.1, "HSE06": 7.1, "DD-PBE0": 7.1, "HISS": 7.2, "HSE06, relaxed": 7.0}, "range_in_decades": 1.1}, "400 °C": {"prefactor_THz": 9.7, "log10_of_the_rate_per_second": {"r²SCAN": 7.6, "HSE06": 8.4, "DD-PBE0": 8.4, "HISS": 8.5, "HSE06, relaxed": 8.4}, "range_in_decades": 0.8}}}, {"hop": "the vacancy moves", "saddles_on_the_way": 3, "at_the_highest": "a rearrangement on the way", "film's_change": {"furthest_move": "O by 3.01 Å", "move_over_0.5_Å": "7 O, 2 Ga, 1 Zn and 1 In", "bonds_broken": "4 In–O, 3 Ga–O and 4 Zn–O", "bonds_made": "5 In–O, 2 Ga–O and 3 Zn–O"}, "saddle": {"its_unstable_mode_moves_most": "O", "moving_O's_metals": "Zn at 1.91 Å (4 O), Zn at 1.93 Å (4 O), In at 2.16 Å (6 O)", "atoms_within_3.5_Å_of_the_moving_O_xyz": "O 0.00 0.00 0.00; Zn 1.20 -1.15 0.94; Zn -1.40 -0.39 -1.26; In 0.98 1.51 -1.19; Ga -1.33 0.57 2.18; O -2.15 -0.87 1.62; O 1.96 1.98 0.64; O -0.44 0.94 -2.78; O -2.85 0.81 -0.62; O -0.47 3.02 -0.65; O 0.26 -2.62 1.74; O -1.29 2.33 1.88; O 2.99 -1.30 0.38", "imaginary_wavenumber_cm⁻¹": 80}, "end": {"metals_about_the_emptied_site": "In2Zn2"}, "end_over_the_start_eV": {"r²SCAN": -1.48, "HSE06": -1.46, "DD-PBE0": -1.46, "HISS": -1.52, "HSE06, relaxed": -1.42}, "barrier_eV": {"r²SCAN": 0.91, "HSE06": 1.02, "DD-PBE0": 1.04, "HISS": 1.14, "HSE06, relaxed": 1.05}, "barrier's_range_across_methods": {"eV": 0.22, "percent_of_their_mean": 22}, "zero-point_change_eV": -0.01, "other_saddles_that_slow_it": [{"over_r²SCAN's_highest_eV": {"r²SCAN": -0.05, "HSE06": -0.02, "DD-PBE0": -0.02, "HISS": 0.03}, "imaginary_wavenumber_cm⁻¹": 60, "zero-point_change_eV": -0.04, "prefactor_THz": {"100 °C": 14.0, "250 °C": 12.0, "400 °C": 11.0}}], "rates": {"100 °C": {"prefactor_THz": 2.7, "log10_of_the_rate_per_second": {"r²SCAN": 0.1, "HSE06": -1.4, "DD-PBE0": -1.6, "HISS": -3.1, "HSE06, relaxed": -1.8}, "range_in_decades": 3.2}, "250 °C": {"prefactor_THz": 2.6, "log10_of_the_rate_per_second": {"r²SCAN": 3.6, "HSE06": 2.5, "DD-PBE0": 2.4, "HISS": 1.3, "HSE06, relaxed": 2.2}, "range_in_decades": 2.3}, "400 °C": {"prefactor_THz": 2.6, "log10_of_the_rate_per_second": {"r²SCAN": 5.5, "HSE06": 4.7, "DD-PBE0": 4.6, "HISS": 3.8, "HSE06, relaxed": 4.5}, "range_in_decades": 1.8}}, "notes": ["Its rates count the other saddle given too, while the barrier and the prefactor beside them are those of r²SCAN's highest alone. A height over it is from single points at both saddles, as the search left them, with spin tested only at a narrow gap. Relaxed HSE06 takes HSE06's."]}, {"hop": "the vacancy moves", "saddles_on_the_way": 3, "film's_change": {"furthest_move": "O by 3.23 Å", "move_over_0.5_Å": "10 O, 3 Ga and 4 In", "bonds_broken": "2 In–O, 4 Ga–O and 4 Zn–O", "bonds_made": "5 In–O, 4 Ga–O and 2 Zn–O"}, "saddle": {"its_unstable_mode_moves_most": "O", "moving_O's_metals": "In at 2.06 Å (4 O), In at 2.29 Å (6 O)", "atoms_within_3.5_Å_of_the_moving_O_xyz": "O 0.00 0.00 0.00; In 1.66 -0.95 -0.79; In -1.84 -0.06 1.36; Ga 1.60 0.77 1.57; Ga -1.70 -0.85 -1.87; O 2.44 -0.81 1.14; O -2.73 -0.66 -0.42; O -1.93 2.19 0.33; O 0.63 2.53 1.43; Ga -0.33 3.01 -0.09; O -1.74 0.78 -2.61; O -1.32 -1.75 2.49; O 0.48 2.90 -1.71; Zn -2.89 1.49 -1.15", "imaginary_wavenumber_cm⁻¹": 219}, "end": {"metals_about_the_emptied_site": "In2Ga"}, "end_over_the_start_eV": {"r²SCAN": -1.16, "HSE06": -1.33, "DD-PBE0": -1.37, "HISS": -1.65, "HSE06, relaxed": -1.28}, "barrier_eV": {"r²SCAN": 0.92, "HSE06": 1.08, "DD-PBE0": 1.09, "HISS": 1.18, "HSE06, relaxed": 1.13}, "barrier's_range_across_methods": {"eV": 0.26, "percent_of_their_mean": 24}, "zero-point_change_eV": -0.03, "other_saddles_that_slow_it": [{"over_r²SCAN's_highest_eV": {"r²SCAN": -0.01, "HSE06": -0.05, "DD-PBE0": -0.05, "HISS": -0.04}, "imaginary_wavenumber_cm⁻¹": 80, "zero-point_change_eV": -0.01, "prefactor_THz": {"100 °C": 2.7, "250 °C": 2.6, "400 °C": 2.6}}], "rates": {"100 °C": {"prefactor_THz": 6.0, "log10_of_the_rate_per_second": {"r²SCAN": -0.1, "HSE06": -1.9, "DD-PBE0": -2.1, "HISS": -3.4, "HSE06, relaxed": -2.7}, "range_in_decades": 3.3}, "250 °C": {"prefactor_THz": 5.4, "log10_of_the_rate_per_second": {"r²SCAN": 3.4, "HSE06": 2.1, "DD-PBE0": 2.0, "HISS": 1.1, "HSE06, relaxed": 1.6}, "range_in_decades": 2.3}, "400 °C": {"prefactor_THz": 5.1, "log10_of_the_rate_per_second": {"r²SCAN": 5.4, "HSE06": 4.4, "DD-PBE0": 4.3, "HISS": 3.6, "HSE06, relaxed": 4.0}, "range_in_decades": 1.8}}, "notes": ["Its rates count the other saddle given too, while the barrier and the prefactor beside them are those of r²SCAN's highest alone. A height over it is from single points at both saddles, as the search left them, with spin tested only at a narrow gap. Relaxed HSE06 takes HSE06's."]}]}, {"charge": "0", "start": {"vacant_O_site_in_the_perfect_film": {"its_metals_(and_how_many_O_each_has)": "Ga at 1.80 Å (4 O), Zn at 2.01 Å (4 O), In at 2.06 Å (5 O)", "Bader_charge_e": -1.3, "electron's_potential_energy_over_the_mean_at_O_eV": -0.19}, "trapped_electrons": {"in_a_bond_whose_level_is_mixed_with_r²SCAN's_highest_valence_state,_or_lies_under_it": "In with 4 O (and gains 0.57 e), Ga with 3 O (and gains 0.62 e)", "closest_of_those_metals": "In–Ga at 2.69 Å, against 3.45 in the perfect film"}}, "search": "11 relaxations at neighbouring places, 17 NEBs and 15 saddles", "ionising": "It can give electrons to the conduction band. In r²SCAN the lowest such way found has its top 1.40 eV over the start. That is only an upper bound, and has no rate, since the band lies well over its true edge at this k-point. That way is lower than any hop that was found at this charge, so in r²SCAN it would probably ionise first.", "hops": [{"hop": "the vacancy moves", "saddles_on_the_way": 1, "film's_change": {"furthest_move": "O by 2.24 Å", "move_over_0.5_Å": "4 O", "bonds_broken": "2 In–O and 2 Ga–O", "bonds_made": "1 In–O, 1 Ga–O and 1 Zn–O"}, "saddle": {"its_unstable_mode_moves_most": "O", "moving_O's_metals": "Ga at 2.10 Å (4 O), Zn at 2.11 Å (4 O), In at 2.22 Å (5 O), In at 2.61 Å (6 O), In at 2.63 Å (5 O)", "atoms_within_3.5_Å_of_the_moving_O_xyz": "O 0.00 0.00 0.00; Ga -1.73 -0.42 1.12; Zn 0.29 -2.02 -0.53; In -0.62 2.13 0.03; In 0.02 0.24 -2.60; In 0.95 -0.37 2.43; O -2.47 1.23 0.54; O -1.33 1.76 -1.96; O 2.50 0.60 1.45; O 2.25 -1.92 -0.72; O -0.42 -1.92 -2.37; In 3.11 0.23 -0.52; O -2.65 -1.77 0.29", "imaginary_wavenumber_cm⁻¹": 254}, "end": {"trapped_electrons": {"of_the_highest_filled_level": "In with 4 O has 24% (and gains 0.74 e), In with 5 O has 11% (and gains 0.31 e)", "closest_of_those_metals": "In–In at 3.18 Å, against 3.70 in the perfect film"}, "metals_about_the_emptied_site": "In3"}, "end_over_the_start_eV": {"r²SCAN": 0.03, "HSE06": -0.03, "DD-PBE0": -0.02, "HISS": 0.0, "HSE06, relaxed": -0.05}, "barrier_eV": {"r²SCAN": 1.46, "HSE06": 1.65, "DD-PBE0": 1.74, "HISS": 2.09, "HSE06, relaxed": 1.63}, "barrier's_range_across_methods": {"eV": 0.63, "percent_of_their_mean": 37}, "zero-point_change_eV": -0.05, "rates": {"100 °C": {"prefactor_THz": 220.0, "log10_of_the_rate_per_second": {"HSE06": -8.0, "DD-PBE0": -9.2, "HISS": -13.8, "HSE06, relaxed": -7.6}, "range_in_decades": 6.2}, "250 °C": {"prefactor_THz": 190.0, "log10_of_the_rate_per_second": {"HSE06": -1.7, "DD-PBE0": -2.5, "HISS": -5.8, "HSE06, relaxed": -1.4}, "range_in_decades": 4.4}, "400 °C": {"prefactor_THz": 170.0, "log10_of_the_rate_per_second": {"HSE06": 1.9, "DD-PBE0": 1.2, "HISS": -1.4, "HSE06, relaxed": 2.1}, "range_in_decades": 3.4}}, "notes": ["At the saddle, in r²SCAN, the highest filled level lies over the conduction edge or within 0.3 eV of it, so in a larger cell the band may take its electrons."]}]}], "note_on_the_runs": "A run of rough relaxations has up to four, with the time of all and the steps of the longest.", "run_times": ["rough r²SCAN relaxations of a search, in our DFT code, 6 runs (167 atoms): 236 to 541 s each on 8 vCPUs (AMD EPYC).", "rough r²SCAN bands, with their saddles and descents, in our DFT code, 44 runs (167 atoms): 128 to 2,655 s each on 8 vCPUs (AMD EPYC, Intel Xeon).", "r²SCAN saddle search and single point, in our DFT code, 5 runs (167 atoms): 245 to 626 s each on 8 vCPUs (AMD EPYC, Intel Xeon).", "single points in HSE06, DD-PBE0, HISS, with the search for lower states, in our DFT code, 8 runs (167 atoms): 37 to 118 s each on one H200.", "HSE06 saddle search and single point, in our DFT code, 4 runs (167 atoms): 32 to 60 s each on one H200.", "r²SCAN relaxation and single point, in our DFT code, 4 runs (167 atoms): 261 to 282 s each on 8 vCPUs (AMD EPYC).", "HSE06 relaxation and single point, in our DFT code, 4 runs (167 atoms): 21 to 36 s each on one H200.", "the whole cell's rough r²SCAN force constants, by finite differences, in our DFT code, 6 runs (167 atoms): 157 to 184 s each on one H200.", "the whole cell's rough r²SCAN force constants, by finite differences, in our DFT code (167 atoms): 208 s on one H100.", "single points in r²SCAN, HSE06, DD-PBE0, HISS, with the search for lower states, in our DFT code, 4 runs (167 atoms): 40 to 97 s each on one H100."]}